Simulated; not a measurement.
{"series": "Interstitials at the extrinsic stacking fault on (1 1 1) in fcc Cu", "what_changes": "the guest", "about": "These values are gathered from the members' own records, and the series may have further members that aren't given here. A pair of members is compared in the methods that have both. The methods disagree on it if two put it in opposite orders, each by more than any stated margin, and it's otherwise too close to tell if one is within that margin. Signs are counted likewise. A percentage is null where the mean size is within the margin. Agreement between methods doesn't show that they're right.", "quantities": [{"quantity": "the segregation energy on the lowest site found in the fault's own layers, in eV", "methods_and_checks": ["Each energy is against a site far from the fault, and is negative where the fault binds the guest. r²SCAN relaxed a member in the DFT code, with plane waves and PAW, and any other functional is a single point on that structure, scaled to its own volume but for HSE06 and TASK. These segregation energies haven't been checked against measurements."], "members": [{"member": "interstitial H", "r2SCAN": -0.036, "PBEsol": -0.036, "RPBE": -0.024}, {"member": "interstitial He", "r2SCAN": -0.055, "PBEsol": -0.056, "RPBE": -0.045}, {"member": "interstitial B", "r2SCAN": -0.086, "PBEsol": -0.092, "RPBE": -0.065}, {"member": "interstitial C", "r2SCAN": -0.127, "PBEsol": -0.129, "RPBE": -0.098}, {"member": "interstitial N", "r2SCAN": -0.152, "PBEsol": -0.149, "RPBE": -0.118}, {"member": "interstitial O", "r2SCAN": -0.174, "PBEsol": -0.168, "RPBE": -0.137}, {"member": "interstitial F", "r2SCAN": -0.157, "PBEsol": -0.137, "RPBE": -0.113}], "agreement": {"margin": 0.01, "all methods": {"on_each_member's_sign": {"agree": 7, "disagree": 0}, "on_each_pair's_order": {"agree": 19, "disagree": 0, "too_close_to_tell": 2}}, "PBEsol against r2SCAN": {"on_each_member's_sign": {"agree": 7, "disagree": 0}, "on_each_pair's_order": {"agree": 19, "disagree": 0, "too_close_to_tell": 2}, "mean_difference": 0.00286, "mean_absolute_difference_as_percent_of_the_mean_size": 4.8, "mean_absolute_difference_in_changes_between_members_as_percent_of_their_mean_size": 14.3}, "RPBE against r2SCAN": {"on_each_member's_sign": {"agree": 7, "disagree": 0}, "on_each_pair's_order": {"agree": 20, "disagree": 0, "too_close_to_tell": 1}, "mean_difference": 0.0267, "mean_absolute_difference_as_percent_of_the_mean_size": 23.8, "mean_absolute_difference_in_changes_between_members_as_percent_of_their_mean_size": 24.1}}}]}